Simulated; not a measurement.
{"formula": "FrNa4I5", "space_group": "C2/m", "property": "orbital make-up of the electronic states", "method": {"name": "r²SCAN+rVV10, with Löwdin's projections of the states", "program": "our DFT code", "known_error": "In our tests on 61 crystals, our DFT code and VASP agreed within 0.05 eV on a centre and 1 point on a share nine times in ten, but another choice of orbitals often changes a share by 10 to 60% of itself, and typically moves a centre by 0.1 eV, or by 0.3 for an early metal's d and 0.7 for a metal's p."}, "notes": ["Our DFT code projects the states on free atoms' orbitals, made orthogonal by Löwdin's method, and our own script averages over energy, so counts and shares are approximate.", "A shell's centre is the mean energy of the middle 80% of its filled states, over all its element's atoms, and its marks are the means around their 10% and 90% points. Its count includes its share of the bonds, so a formally empty shell has one too.", "Energies are from the valence-band top, and states are counted down to −17 eV. A shell may have gaps between its marks, so its centre is a mean and needn't be a level. Weight in a distant band can pull a mark far out, and the centre too.", "The shares of the highest filled and the lowest empty state are means over any states that are degenerate with them. Those within 0.3 eV can differ, since a flatter band nearby can outweigh that state.", "These states are calculated without spin–orbit coupling, which would split I 5p.", "The remaining notes are on the crystal's structure and ground state.", "Nearly all the compounds of Fr from which the hull is built are copies of like elements' compounds, so a missing competing phase is likelier than usual.", "The gap of a halide in r²SCAN+rVV10 is typically 25 to 35% too narrow, by our tests.", "With spin–orbit coupling a gap in r²SCAN+rVV10 is usually too narrow, so it needn't be nearer the real one than the gap without."], "caution": "Some of these results are doubtful; see the notes after them.", "structure": {"cell": {"a": 15.2, "b": 4.618, "c": 12.44, "beta": 118.45}, "sites": [["Fr", "2a", 0, 0, 0], ["Na", "4i", 0.1894, 0, 0.7552], ["Na", "4i", 0.4063, 0, 0.5977], ["I", "2c", 0, 0, 0.5], ["I", "4i", 0.2071, 0, 0.33], ["I", "4i", 0.3875, 0, 0.144]], "relaxed_in": "r²SCAN+rVV10", "starting_structure": "a guess, made by putting other elements into another crystal's structure, with its cell estimated from like compounds, by learned potentials and a fit to DFT's volumes"}, "values": {"filled_shells": {"I 5p": {"electrons_per_atom": 5.7, "centre_eV": -0.83, "lower_mark_eV": -1.8, "upper_mark_eV": -0.2}}, "shares_within_0.3_eV_of_the_valence_band_top_percent": {"I 5p": 98, "the rest": 2}, "shares_within_0.3_eV_of_the_conduction_band_bottom_percent": {"I 5p": 4, "the rest": 96}, "shares_of_the_highest_filled_state_percent": {"I 5p": 99, "the rest": 1}, "shares_of_the_lowest_empty_state_percent": {"I 5p": 1, "the rest": 99}}, "ground_state": {"method": "r²SCAN+rVV10", "program": "our DFT code", "energy_above_hull_meV_per_atom": 52, "magnetic_order": "none"}, "notes_on_the_results": {"notes": ["The rest of the states lies in shells that aren't named, such as most elements' outer s, or in no orbital, as between the atoms. At the conduction-band bottom it is so large that the named shells are a poor description. Most metals' empty p shells aren't projected on, so their neighbours' counts and shares take in part of that weight."]}, "run_times": {"this_property": ["Our DFT code, r²SCAN+rVV10 single point with density of states (10 atoms, 6×6×6 k-mesh, 13×13×13 k-mesh for the density of states): 3.1 min on 16 vCPUs (Intel Xeon)."]}}